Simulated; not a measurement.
{"material": "Fddd Ag₂SO₄(001) on Fm-3m CaF₂(111)", "family": "junctions of semiconductors and insulators", "design": {"substrate": "CaF2", "film": "Ag2SO4", "fit": 1}, "method": "One abrupt interface between two stoichiometric slabs in vacuum, at 0 K, with the film strained to the substrate. Indices are on the axes of each space group's standard setting. Each crystal was relaxed beforehand in r²SCAN+rVV10 in VASP. The learned potential PET-MAD ranked its faces and endings, and with D3 chose the arrangement, and but for magnetic metals and some other magnets set the film's thinning and inner displacements and each slab's far face, which DFT holds as they are. r²SCAN+rVV10 in our DFT code (PAW, 480 eV, dipole correction) relaxed up to 6 Å on each side of the interface, and the same atoms of each slab alone, for up to three pairs of endings. The values are those of the pair with the highest work of separation less the cost of its two cuts, which is the potential's less what the bare slabs gain in DFT. Band edges are those of the unstrained bulk crystals in HSE06, plus any spin–orbit shift from r²SCAN in VASP, lined up by the atoms' potentials in each slab's middle, and followed to the interface along any field there.", "check_against_measurements": {"summary": "The valence offsets were compared with published measurements on 103 pairs, whatever face was measured, and the conduction offsets on 40, many of them derived from measured gaps. They were 0.91 and 0.93 eV off (root mean square). Half of the valence offsets were within 0.38 eV, but 19 missed by over 1 eV, and the worst by 3.9 eV. Sorted afterwards, those with a face that is said to be made neutral by a partly filled plane, or with a warning of a field, did no better than predicting no change, and those with a gap of over 6 eV were about 1.2 eV off. The work and the dipole are unchecked. About a fifth of the library was added after this comparison: most of its magnets, ordered alloys and semimetals, every crystal of over 24 atoms, and those with Pr, Nd or a noble gas.", "properties": {"valence offset": {"bar": "missed, with a mean error in a change of 0.92 eV, against a bar of 0.35 and 1.76 for predicting no change", "least_change_taken_as_resolved": "0.95 eV"}, "conduction offset": {"bar": "missed, with a mean error in a change of 0.70 eV, against a bar of 0.35 and 1.42 for predicting no change", "least_change_taken_as_resolved": "0.95 eV"}}}, "known_limit": "Our DFT code often warns that a k-mesh, which is shifted off Γ, lacks the crystal's symmetry. For 107 bulk crystals with that warning, the HSE06 gaps were within 0.1 eV of VASP's. Its effect on the slabs is untested.", "warnings": ["Nothing tests how far the two crystals would react in time, or whether this interface could be grown. Other faces, endings or oxygen contents can give very different values."], "substrate": {"formula": "CaF2", "space_group": "Fm-3m", "lattice_lengths_A": [5.427, 5.427, 5.427], "face": "(111)", "cells_in_the_ending": 1, "outer_planes_before_relaxing": "F, Ca at 0.8 Å, F at 1.6 Å", "on_the_relaxed_bare_face": "each element's outermost atom lies at a depth of 0.0 Å for F and 0.8 Å for Ca", "hse06_gap_eV": 9.49, "r2scan_rvv10_gap_without_spin_orbit_coupling_eV": 7.94, "spin_orbit_coupling_included": false, "bare_ionisation_energy_eV": 9.65, "bare_electron_affinity_eV": 0.16}, "film": {"formula": "Ag2SO4", "space_group": "Fddd", "lattice_lengths_A": [5.774, 10.155, 12.617], "face": "(001)", "cells_in_the_ending": 1, "outer_planes_before_relaxing": "O₂, Ag₂S at 0.9 Å, O₂ at 1.7 Å", "on_the_relaxed_bare_face": "each element's outermost atom lies at a depth of 0.0 Å for O, 0.9 Å for S and 1.0 Å for Ag", "note": "The lattice lengths are the unstrained crystal's, and the bare levels the strained film's.", "hse06_gap_eV": 3.16, "r2scan_rvv10_gap_without_spin_orbit_coupling_eV": 1.77, "spin_orbit_coupling_included": true, "bare_ionisation_energy_eV": 7.19, "bare_electron_affinity_eV": 4.03}, "fit": "3 cells of Ag₂SO₄(001) on 7 of CaF₂(111), with [3-10] along [2-31], in 89.3 Å² and 252 atoms; the film is strained by +1.5% and +0.0% in the plane and −0.6% along its normal", "values": {"valence_offset_eV": 3.08, "conduction_offset_eV": -3.25, "work_of_separation_J_per_m2": 0.55, "shortest_distance_across_A": 2.25, "interface_dipole_eV": 0.61, "alignment": "straddling (type I), with the lower conduction edge in Ag₂SO₄ and the higher valence edge in Ag₂SO₄"}, "standard_errors": {}, "definitions": {"valence_offset_eV": "The film's valence edge less the substrate's.", "conduction_offset_eV": "The film's conduction edge less the substrate's.", "work_of_separation_J_per_m2": "The energy to part the interface into two relaxed slabs, with the film still strained.", "shortest_distance_across_A": "The shortest distance between an atom of the substrate and one of the film.", "interface_dipole_eV": "How far joining raises the film's levels against the substrate's, from where a common vacuum level puts them."}, "search": ["the learned potential PET-MAD, with D3's dispersion, relaxed 32 placings, and has a work of separation of 0.55 J/m² for this one", "CaF₂ ends, before relaxing and in one cell of its face, in F, Ca at 0.8 Å, F at 1.6 Å", "Ag₂SO₄ ends, before relaxing and in one cell of its face, in O₂, Ag₂S at 0.9 Å, O₂ at 1.7 Å"], "other_endings": [], "bonding": "shortest distance across 2.25 Å (Ag–F, the film's atom first); contacts within 1.17 times their covalent radii and 0.7 Å of both atoms' shortest: Ag–F 1.1 per nm² at 2.25 Å, O–Ca 5.6 per nm² at 2.35–2.78 Å", "structure": {"cell_A": [[-1.919, 9.97, 0.0], [-7.675, -6.647, 0.0], [0.0, 0.0, 50.4]], "symbols": "F Ca F F Ca F F Ca F F Ca F F Ca F F Ca F F Ca F F Ca F F Ca F F Ca F F Ca F F Ca F F Ca F F Ca F F Ca F F Ca F F Ca F F Ca F F Ca F F Ca F F Ca F F Ca F F Ca F F Ca F F Ca F F Ca F F Ca F F Ca F F Ca F F Ca F F Ca F F Ca F F Ca F F Ca F F Ca F F Ca F F Ca F F Ca F F Ca F F Ca F F Ca F F Ca F O O Ag Ag S O O O O Ag Ag S O O O O Ag Ag S O O O O Ag Ag S O O O O Ag Ag S O O O O Ag Ag S O O O O Ag Ag S O O O O Ag Ag S O O O O Ag Ag S O O O O Ag Ag S O O O O Ag Ag S O O O O Ag Ag S O O O O Ag Ag S O O O O Ag Ag S O O O O Ag Ag S O O O O Ag Ag S O O O O Ag Ag S O O O O Ag Ag S O O", "substrate_atoms": 126, "positions_from_the_learned_potential_A": [[-5.75, -3.32, 6.97], [-3.84, -2.22, 7.77], [-5.75, -1.11, 8.57], [-3.84, -2.22, 10.11], [-5.76, -1.11, 10.89], [-5.76, -3.32, 11.68], [-5.76, -1.11, 13.25], [-5.76, -3.32, 14.03], [-3.84, -2.22, 14.82], [-5.76, -3.32, 16.38], [-3.84, -2.22, 17.17], [-5.76, -1.11, 17.95], [-3.84, -2.22, 19.52], [-5.75, -1.11, 20.29], [-5.81, -3.23, 21.17], [-5.72, -0.98, 22.79], [-5.75, -3.25, 23.53], [-3.64, -2.31, 24.25], [-7.67, 0.0, 6.97], [-5.75, 1.11, 7.77], [-7.67, 2.22, 8.57], [-5.76, 1.11, 10.11], [-7.68, 2.21, 10.89], [-7.67, -0.0, 11.68], [-7.67, 2.22, 13.25], [-7.67, -0.0, 14.03], [-5.76, 1.11, 14.82], [-7.67, -0.0, 16.38], [-5.76, 1.11, 17.17], [-7.67, 2.22, 17.95], [-5.74, 1.1, 19.53], [-7.69, 2.24, 20.25], [-7.64, -0.0, 21.07], [-7.72, 2.24, 22.55], [-7.7, 0.05, 23.35], [-6.63, 1.63, 24.81], [-3.83, 0.0, 6.97], [-1.92, 1.11, 7.77], [-3.83, 2.22, 8.57], [-1.92, 1.11, 10.11], [-3.84, 2.21, 10.89], [-3.84, -0.0, 11.68], [-3.84, 2.22, 13.25], [-3.84, -0.0, 14.03], [-1.92, 1.11, 14.82], [-3.84, -0.0, 16.38], [-1.92, 1.11, 17.17], [-3.84, 2.22, 17.95], [-1.92, 1.12, 19.53], [-3.85, 2.18, 20.32], [-3.78, -0.08, 21.08], [-4.06, 1.98, 22.74], [-3.66, -0.15, 23.39], [-1.94, 1.08, 24.31], [-5.75, 3.33, 6.97], [-3.84, 4.43, 7.77], [-5.75, 5.54, 8.57], [-3.84, 4.43, 10.11], [-5.76, 5.54, 10.89], [-5.76, 3.32, 11.68], [-5.76, 5.54, 13.25], [-5.76, 3.32, 14.03], [-3.84, 4.43, 14.82], [-5.76, 3.32, 16.38], [-3.84, 4.43, 17.17], [-5.76, 5.54, 17.95], [-3.82, 4.41, 19.53], [-5.77, 5.57, 20.29], [-5.76, 3.34, 21.04], [-5.84, 5.61, 22.57], [-5.86, 3.36, 23.32], [-3.95, 4.35, 23.81], [-9.59, 3.33, 6.97], [-7.67, 4.43, 7.77], [-7.67, -4.43, 8.57], [-7.67, 4.43, 10.11], [-7.68, -4.43, 10.89], [-1.92, 9.97, 11.68], [-7.67, -4.43, 13.25], [0.0, 0.0, 14.03], [-7.67, 4.43, 14.82], [0.0, 0.0, 16.38], [-7.67, 4.43, 17.17], [-7.67, -4.43, 17.95], [-7.69, 4.48, 19.54], [-7.69, -4.42, 20.35], [-7.67, -6.6, 21.11], [-7.66, -4.4, 22.76], [-9.51, 3.36, 23.53], [-7.51, 4.54, 24.32], [-1.91, 3.33, 6.97], [-7.67, -2.22, 7.77], [-1.91, 5.54, 8.57], [-7.67, -2.22, 10.11], [-1.92, 5.54, 10.89], [-1.92, 3.32, 11.68], [-1.92, 5.54, 13.25], [-1.92, 3.32, 14.03], [-7.67, -2.22, 14.82], [-1.92, 3.32, 16.38], [-7.67, -2.22, 17.17], [-1.92, 5.54, 17.95], [-7.7, -2.23, 19.54], [-1.93, 5.51, 20.29], [-1.98, 3.26, 21.2], [-1.86, 5.53, 22.61], [-1.95, 3.32, 23.53], [-7.75, -2.1, 24.3], [-3.83, 6.65, 6.97], [-1.92, 7.75, 7.77], [-1.91, -1.11, 8.57], [-1.92, 7.75, 10.11], [-1.92, -1.11, 10.89], [-3.84, 6.64, 11.68], [-1.92, -1.11, 13.25], [-3.84, 6.65, 14.03], [-1.92, 7.75, 14.82], [-3.84, 6.65, 16.38], [-1.92, 7.75, 17.17], [-1.92, -1.11, 17.95], [-1.9, 7.75, 19.52], [-1.87, -1.11, 20.29], [-3.82, 6.64, 21.07], [-1.76, -1.14, 22.67], [-3.78, 6.56, 23.4], [-1.84, 7.66, 24.28], [-2.21, 9.04, 43.43], [-2.22, 6.58, 43.42], [-1.62, 4.53, 42.47], [-0.85, 1.13, 42.48], [-2.21, 7.82, 42.6], [-3.43, 7.81, 41.72], [-8.63, 1.19, 41.75], [-1.94, 5.08, 40.14], [-0.55, 0.61, 40.14], [-3.7, 8.41, 39.39], [-8.38, 0.61, 39.4], [-7.0, -6.02, 39.29], [-8.93, 2.73, 38.44], [-3.16, 6.27, 38.44], [-7.95, 0.18, 37.03], [-2.21, -1.15, 37.02], [-3.57, 6.66, 36.14], [-8.51, 2.35, 36.14], [-2.2, 0.08, 36.17], [-1.5, 5.6, 35.32], [-0.98, 0.1, 35.32], [-3.86, 7.3, 33.86], [-8.22, 1.72, 33.87], [-1.79, 6.23, 33.05], [-0.69, -0.54, 33.05], [-1.24, 2.84, 33.02], [-1.25, 1.62, 32.17], [-1.24, 4.06, 32.16], [-2.15, 8.97, 30.72], [-2.16, 6.54, 30.68], [-1.66, 4.25, 29.84], [-0.96, 1.39, 29.95], [-2.21, 7.77, 29.85], [-3.47, 7.77, 29.06], [-8.71, 1.15, 28.92], [-2.32, 5.28, 27.82], [-0.77, 0.68, 27.86], [-3.7, 8.33, 26.61], [-8.49, 0.77, 26.53], [-7.33, -5.81, 26.87], [-9.4, 3.01, 25.93], [-3.39, 6.08, 25.84], [-4.13, 3.5, 43.43], [-4.14, 1.04, 43.42], [-3.54, -1.01, 42.47], [-4.68, 5.56, 42.48], [-4.12, 2.28, 42.6], [-5.35, 2.27, 41.72], [-2.88, 2.3, 41.75], [-3.86, -0.46, 40.14], [-4.38, 5.04, 40.14], [-5.62, 2.87, 39.39], [-2.62, 1.72, 39.4], [-3.16, 5.06, 39.29], [-3.17, 3.84, 38.44], [-5.08, 0.74, 38.44], [-2.2, 1.29, 37.03], [-6.05, 3.29, 37.02], [-5.48, 1.12, 36.14], [-2.76, 3.46, 36.14], [-6.04, 4.51, 36.17], [-3.42, 0.06, 35.32], [-4.82, 4.53, 35.32], [-5.77, 1.76, 33.86], [-2.46, 2.82, 33.87], [-3.71, 0.69, 33.05], [-4.52, 3.89, 33.05], [-3.16, -2.69, 33.02], [-5.09, 6.06, 32.17], [-3.16, -1.48, 32.16], [-4.11, 3.49, 30.71], [-4.31, 1.08, 30.76], [-3.48, -0.97, 29.87], [-4.63, 5.6, 29.76], [-4.3, 2.27, 29.87], [-5.61, 2.35, 29.16], [-3.19, 2.18, 28.91], [-3.88, -1.11, 27.57], [-4.57, 4.51, 27.26], [-5.96, 2.49, 26.81], [-2.78, 1.43, 26.64], [-3.24, 4.9, 26.71], [-2.62, 3.76, 25.99], [-4.5, 0.09, 25.59], [-6.05, -2.04, 43.43], [-6.06, -4.5, 43.42], [-7.38, 3.42, 42.47], [-6.6, 0.02, 42.48], [-6.04, -3.26, 42.6], [-7.27, -3.27, 41.72], [-4.8, -3.24, 41.75], [-7.7, 3.97, 40.14], [-6.3, -0.49, 40.14], [-7.54, -2.67, 39.39], [-4.54, -3.82, 39.4], [-5.08, -0.48, 39.29], [-5.09, -1.7, 38.44], [-7.0, -4.8, 38.44], [-6.04, 5.72, 37.03], [-7.97, -2.25, 37.02], [-7.4, -4.42, 36.14], [-4.68, -2.08, 36.14], [-7.96, -1.03, 36.17], [-7.26, 4.49, 35.32], [-6.74, -1.01, 35.32], [-7.69, -3.78, 33.86], [-4.38, -2.71, 33.87], [-5.63, -4.85, 33.05], [-6.44, -1.65, 33.05], [-7.0, 1.74, 33.02], [-7.01, 0.52, 32.17], [-7.0, 2.95, 32.16], [-5.85, -1.95, 30.72], [-6.28, -4.34, 30.82], [-7.64, 3.47, 29.87], [-6.78, 0.03, 29.78], [-6.01, -3.19, 29.91], [-7.16, -3.03, 28.99], [-4.78, -3.44, 29.13], [-7.93, 4.06, 27.55], [-6.1, -0.1, 27.4], [-7.9, -2.2, 26.75], [-6.45, 5.89, 26.69], [-5.02, -0.81, 26.66], [-5.57, -2.07, 26.1], [-7.46, -4.54, 26.16]], "relaxed_positions_A": [[-5.75, -3.32, 6.97], [-3.84, -2.22, 7.77], [-5.75, -1.11, 8.57], [-3.84, -2.22, 10.11], [-5.76, -1.11, 10.89], [-5.76, -3.32, 11.68], [-5.76, -1.11, 13.25], [-5.76, -3.32, 14.03], [-3.84, -2.22, 14.82], [-5.76, -3.32, 16.38], [-3.84, -2.22, 17.17], [-5.76, -1.11, 17.95], [-3.84, -2.22, 19.5], [-5.74, -1.1, 20.3], [-5.81, -3.24, 21.14], [-5.72, -0.98, 22.76], [-5.74, -3.24, 23.54], [-3.65, -2.3, 24.16], [-7.67, 0.0, 6.97], [-5.75, 1.11, 7.77], [-7.67, 2.22, 8.57], [-5.76, 1.11, 10.11], [-7.68, 2.21, 10.89], [-7.67, -0.0, 11.68], [-7.67, 2.22, 13.25], [-7.67, 0.0, 14.03], [-5.76, 1.11, 14.82], [-7.67, 0.0, 16.38], [-5.76, 1.11, 17.17], [-7.67, 2.22, 17.95], [-5.74, 1.1, 19.52], [-7.68, 2.24, 20.26], [-7.64, 0.0, 21.05], [-7.72, 2.24, 22.54], [-7.68, 0.05, 23.35], [-6.62, 1.66, 24.8], [-3.83, 0.0, 6.97], [-1.92, 1.11, 7.77], [-3.83, 2.22, 8.57], [-1.92, 1.11, 10.11], [-3.84, 2.21, 10.89], [-3.84, -0.0, 11.68], [-3.84, 2.22, 13.25], [-3.84, 0.0, 14.03], [-1.92, 1.11, 14.82], [-3.84, 0.0, 16.38], [-1.92, 1.11, 17.17], [-3.84, 2.22, 17.95], [-1.92, 1.12, 19.52], [-3.85, 2.19, 20.33], [-3.78, -0.08, 21.06], [-4.1, 1.95, 22.71], [-3.65, -0.16, 23.37], [-1.95, 1.11, 24.27], [-5.75, 3.33, 6.97], [-3.84, 4.43, 7.77], [-5.75, 5.54, 8.57], [-3.84, 4.43, 10.11], [-5.76, 5.54, 10.89], [-5.76, 3.32, 11.68], [-5.76, 5.54, 13.25], [-5.76, 3.32, 14.03], [-3.84, 4.43, 14.82], [-5.76, 3.32, 16.38], [-3.84, 4.43, 17.17], [-5.76, 5.54, 17.95], [-3.82, 4.41, 19.52], [-5.76, 5.57, 20.29], [-5.76, 3.34, 21.02], [-5.85, 5.6, 22.56], [-5.85, 3.36, 23.31], [-3.92, 4.34, 23.72], [-9.59, 3.33, 6.97], [-7.67, 4.43, 7.77], [-7.67, -4.43, 8.57], [-7.67, 4.43, 10.11], [-7.68, -4.43, 10.89], [-1.92, 9.97, 11.68], [-7.67, -4.43, 13.25], [0.0, 0.0, 14.03], [-7.67, 4.43, 14.82], [0.0, 0.0, 16.38], [-7.67, 4.43, 17.17], [-7.67, -4.43, 17.95], [-7.68, 4.47, 19.52], [-7.68, -4.41, 20.34], [-7.66, -6.6, 21.08], [-7.65, -4.4, 22.74], [-9.5, 3.37, 23.53], [-7.52, 4.53, 24.28], [-1.91, 3.33, 6.97], [-7.67, -2.22, 7.77], [-1.91, 5.54, 8.57], [-7.67, -2.22, 10.11], [-1.92, 5.54, 10.89], [-1.92, 3.32, 11.68], [-1.92, 5.54, 13.25], [-1.92, 3.32, 14.03], [-7.67, -2.22, 14.82], [-1.92, 3.32, 16.38], [-7.67, -2.22, 17.17], [-1.92, 5.54, 17.95], [-7.7, -2.23, 19.53], [-1.92, 5.51, 20.3], [-1.97, 3.26, 21.19], [-1.83, 5.54, 22.6], [-1.92, 3.33, 23.52], [-7.73, -2.09, 24.29], [-3.83, 6.65, 6.97], [-1.92, 7.75, 7.77], [-1.91, -1.11, 8.57], [-1.92, 7.75, 10.11], [-1.92, -1.11, 10.89], [-3.84, 6.64, 11.68], [-1.92, -1.11, 13.25], [-3.84, 6.65, 14.03], [-1.92, 7.75, 14.82], [-3.84, 6.65, 16.38], [-1.92, 7.75, 17.17], [-1.92, -1.11, 17.95], [-1.9, 7.75, 19.51], [-1.87, -1.11, 20.29], [-3.82, 6.64, 21.06], [-1.74, -1.14, 22.65], [-3.77, 6.56, 23.39], [-1.82, 7.65, 24.29], [-2.23, 9.03, 43.38], [-2.24, 6.57, 43.36], [-1.64, 4.52, 42.41], [-0.86, 1.12, 42.42], [-2.22, 7.81, 42.54], [-3.45, 7.8, 41.66], [-8.65, 1.18, 41.69], [-1.96, 5.07, 40.08], [-0.56, 0.6, 40.09], [-3.72, 8.4, 39.33], [-8.39, 0.6, 39.34], [-7.02, -6.03, 39.23], [-8.94, 2.72, 38.39], [-3.18, 6.26, 38.38], [-7.97, 0.17, 36.97], [-2.23, -1.16, 36.96], [-3.58, 6.65, 36.08], [-8.53, 2.34, 36.08], [-2.22, 0.07, 36.12], [-1.52, 5.59, 35.26], [-1.0, 0.09, 35.27], [-3.87, 7.29, 33.81], [-8.23, 1.71, 33.81], [-1.81, 6.22, 32.99], [-0.7, -0.55, 33.0], [-1.26, 2.83, 32.96], [-1.27, 1.61, 32.11], [-1.26, 4.05, 32.11], [-2.13, 8.96, 30.68], [-2.18, 6.53, 30.64], [-1.68, 4.26, 29.79], [-0.97, 1.34, 29.92], [-2.21, 7.76, 29.82], [-3.47, 7.78, 29.02], [-8.71, 1.14, 28.89], [-2.31, 5.31, 27.74], [-0.83, 0.74, 27.79], [-3.63, 8.3, 26.65], [-8.49, 0.81, 26.54], [-7.37, -5.77, 26.83], [-9.44, 3.03, 25.9], [-3.49, 6.07, 25.79], [-4.14, 3.49, 43.38], [-4.15, 1.03, 43.36], [-3.56, -1.02, 42.41], [-4.7, 5.55, 42.42], [-4.14, 2.27, 42.54], [-5.37, 2.26, 41.66], [-2.9, 2.29, 41.69], [-3.88, -0.47, 40.08], [-4.4, 5.03, 40.09], [-5.63, 2.86, 39.33], [-2.64, 1.71, 39.34], [-3.18, 5.05, 39.23], [-3.19, 3.83, 38.39], [-5.09, 0.73, 38.38], [-2.21, 1.28, 36.97], [-6.07, 3.28, 36.96], [-5.5, 1.11, 36.08], [-2.77, 3.45, 36.08], [-6.06, 4.5, 36.12], [-3.44, 0.05, 35.26], [-4.83, 4.52, 35.27], [-5.79, 1.75, 33.81], [-2.48, 2.81, 33.81], [-3.73, 0.68, 32.99], [-4.54, 3.88, 33.0], [-3.18, -2.71, 32.96], [-5.11, 6.04, 32.11], [-3.18, -1.49, 32.11], [-4.14, 3.52, 30.66], [-4.29, 1.1, 30.71], [-3.56, -1.02, 29.83], [-4.63, 5.65, 29.72], [-4.3, 2.29, 29.83], [-5.59, 2.34, 29.1], [-3.17, 2.22, 28.87], [-3.86, -1.1, 27.53], [-4.56, 4.48, 27.26], [-5.94, 2.45, 26.79], [-2.89, 1.48, 26.62], [-3.26, 4.9, 26.67], [-2.64, 3.77, 25.92], [-4.53, 0.06, 25.54], [-6.06, -2.05, 43.38], [-6.07, -4.51, 43.36], [-7.4, 3.41, 42.41], [-6.62, 0.01, 42.42], [-6.06, -3.27, 42.54], [-7.29, -3.28, 41.66], [-4.81, -3.25, 41.69], [-7.71, 3.96, 40.08], [-6.32, -0.5, 40.09], [-7.55, -2.68, 39.33], [-4.56, -3.83, 39.34], [-5.1, -0.49, 39.23], [-5.11, -1.71, 38.39], [-7.01, -4.81, 38.38], [-6.05, 5.71, 36.97], [-7.99, -2.26, 36.96], [-7.42, -4.43, 36.08], [-4.69, -2.09, 36.08], [-7.98, -1.04, 36.12], [-7.28, 4.48, 35.26], [-6.75, -1.02, 35.27], [-7.71, -3.79, 33.81], [-4.4, -2.72, 33.81], [-5.64, -4.86, 32.99], [-6.46, -1.66, 33.0], [-7.02, 1.73, 32.96], [-7.03, 0.51, 32.11], [-7.01, 2.94, 32.11], [-5.9, -1.97, 30.69], [-6.3, -4.37, 30.77], [-7.64, 3.43, 29.83], [-6.71, 0.05, 29.74], [-6.05, -3.21, 29.87], [-7.2, -3.06, 28.95], [-4.81, -3.42, 29.09], [-7.98, 4.07, 27.54], [-6.12, -0.16, 27.35], [-7.89, -2.18, 26.74], [-6.46, 5.84, 26.74], [-5.01, -0.84, 26.62], [-5.53, -2.12, 26.07], [-7.46, -4.51, 26.09]], "largest_force_eV_per_A": 0.066}, "run_times": ["structure search with the learned potential PET-MAD and D3 (252 atoms): 1,040 s on 16 vCPUs (AMD EPYC).", "r²SCAN+rVV10 potentials and edges of a bulk crystal in our DFT code, 2 runs (3 to 14 atoms): 7 to 9 s each on 16 vCPUs (AMD EPYC, Intel Xeon).", "HSE06 band edges of a bulk crystal in our DFT code, 2 runs (3 to 14 atoms): 5 to 24 s each on 16 vCPUs (AMD EPYC, Intel Xeon).", "r²SCAN+rVV10 relaxation of a slab in our DFT code, 3 runs (126 to 252 atoms): 123 to 1,108 s each on 16 vCPUs (Intel Xeon).", "r²SCAN+rVV10 single point of a slab in our DFT code (252 atoms): 464 s on 60 vCPUs (Intel Xeon).", "r²SCAN+rVV10 single point of a slab in our DFT code, 2 runs (126 atoms): 171 to 187 s each on 16 vCPUs (Intel Xeon)."]}